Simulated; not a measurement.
{"formula": "MnTa2S5", "space_group": "Cmcm", "property": "altermagnetism and spin splitting", "method": {"name": "r²SCAN+rVV10", "program": "dft", "known_error": "Its classing of a given order agreed with a second analysis for all 137 antiferromagnets in our tests, so it is as sure as the calculated order and structure."}, "notes": ["The values leave out spin–orbit coupling.", "The remaining notes are on the crystal's structure and ground state.", "r²SCAN+rVV10 can give a metal moments that are too large, or that the real one lacks, and can choose the wrong order."], "caution": "The crystal's structure or ground state is in some doubt; see the notes after the results.", "structure": {"cell": {"a": 3.416, "b": 12.658, "c": 15.209}, "sites": [["Mn", "4c", 0, 0.1616, 0.25], ["Ta", "8f", 0, 0.2883, 0.6016], ["S", "4c", 0, 0.7854, 0.25], ["S", "8f", 0, 0.0738, 0.12], ["S", "8f", 0, 0.3437, 0.0578]], "relaxed_in": "r²SCAN+rVV10", "starting_structure": "a guess, made by putting other elements into another crystal's structure, and relaxing or resizing it with learned potentials"}, "values": {"is_altermagnet": false, "largest_spin_moment_within_a_sphere_μB": 2.95}, "ground_state": {"method": "r²SCAN+rVV10", "program": "dft", "energy_above_hull_meV_per_atom": 132, "magnetic_order": "antiferromagnetic"}, "notes_on_the_results": {"notes": ["In the calculated order, spins are opposed in all of the Mn–Mn pairs at 3.42 Å. The real crystal's pattern can be another.", "It isn't an altermagnet, since a translation takes one spin's atoms to the other's, which makes the two spins' bands the same at every k-point. None of the orders that were searched is one.", "The remaining notes are on the crystal's structure and ground state.", "Against the structure on which the magnetic orders were first compared, the lowest one's relaxation shifts atoms by up to 0.11 Å.", "The ground state's bands, in r²SCAN+rVV10, touch or overlap only slightly, and that functional can close a real gap."]}}